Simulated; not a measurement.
{"property": "local vibrational modes of a defect", "host": "α-quartz SiO₂", "formula": "SiO2", "defect": "B on a site of Si paired with a vacancy of O", "symbol": "B_Si–v_O", "charge": "+1", "space_group_of_the_host": "P3_221", "series": ["Local modes of B on a site of Si paired with another defect, in α-quartz SiO₂", "Local modes of B_Si–v_O in α-quartz SiO₂, by charge", "Local modes of B_Si–v_O(+1) across hosts"], "method": "Every value is calculated by DFT, and not measured, in the plane-wave PAW program VASP 6.6.1, and is in the meta-GGA r²SCAN unless it's under another method's name. The cell has 72 sites, on the lattice of r²SCAN in our DFT code, with one mean-value k-point, a cutoff of 500 eV and the PAW files B_GW, O_GW_new and Si. Its charge has a uniform background, and its forces no correction for that. Each run began with a rough one in PBEsol, from neutral atoms, whose mismatch in charge can set off a BRMIX warning there. The form and spin that it starts from were the lowest at this charge in HSE06, in a search of many sites, shapes and spins in our DFT code, on an earlier build, in which this charge is stable for some Fermi levels. That leaves out states whose carrier spreads into the host's bands. Such a search misses a lower form in about 4% of cases. r²SCAN relaxed that start, and moved the light atom (B#1) by ±0.02 Å along three axes. The other force constants began as the perfect supercell's in r²SCAN, with guessed springs for new bonds. Those that a local mode needs were then calculated, by further moves along it, until at least 95% of it lay along calculated moves. That analysis is by our own code. To compare methods, the screened hybrid HSE06 and the GGAs PBEsol and RPBE were each set to relax the defect in that cell, and to move it there along the highest of those modes, up to three (only the highest of a degenerate set), allowing for a small change in their shape. All keep that one lattice. Each method's own would change its values. There is no dispersion term, spin–orbit coupling, temperature or zero-point expansion of the lattice.", "lab_check": "For modes of heavier atoms, r²SCAN passed a check against 45 measured lines in semiconductors, with none in an oxide. It found no mode for one. Its harmonic values of the rest were 2.0% off on average and 9% at worst, and its changes between defects in one host were 8% off, with the right sign in 269 of the 270 that were over 3%. HSE06 was about 2% off, and PBEsol and RPBE 3 to 4% too low. Over both H and heavier atoms, 45 isotope shifts were 4.6% off. Most of the measured lines were read in abstracts, reviews and tables, and no mode in a gap of the host's bands was among them.", "known_error": "In 95 defects in oxides, nitrides and other crystals with wide gaps, a cell of about twice this size changed local modes by 0.5% on average and 2.6% at most, but for one that relaxed otherwise. A 2×2×2 k-mesh changed those of about 120 defects by 0.2% on average and 3% at most. Harder PAW files at 950 eV changed 115 defects' modes by 0.5% on average and 7% at most. Moving every atom changed three defects' by at most 0.2%. A mode near a band's edge can count as local in one cell and not in another, and one can be missed if it's weakly localised, above all in a gap, or if it lies mostly on a displaced neighbour. Under 1,000 cm⁻¹ HSE06's values, which come from its forces, are now and then rough. ", "definitions": "A local mode here lies outside the perfect crystal's phonon bands (over 1% above their top, or in a gap and 2.5% clear of them), and has at least 30% of its kinetic energy on the light atoms and their neighbours. The defect's other atoms may have modes of their own, which are given apart, and only where they were calculated and lie over 2% above the bands. The point group is that of the atoms within about 3 Å of the defect, to 0.05 Å. Modes that it makes degenerate are given as one, at their mean, since the cell's shape and its k-points can split them, and can lower the point group too. Wavenumbers are harmonic unless they're called anharmonic, and are for each element's commonest isotope. Whether a mode shows in infrared absorption or Raman scattering isn't calculated. A light atom's force constants and own wavenumbers are with every other atom held, along its three principal axes, and aren't lines of a spectrum. Its quartiles are those of the wavenumbers among which its kinetic energy along that axis is shared once all atoms move. Inside the host's bands these are rough, since they rest mostly on the perfect crystal's force constants, and are no sharp lines. A small v is a vacancy.", "structure_in_r²SCAN": {"shape": "One Si lies between the sites, with 4 O at 1.58 to 1.84 Å. One B lies 0.59 Å from a 4-fold site of Si, with 3 O at 1.36 to 1.37 Å. A 2-fold site of O is empty, 2.97 Å from the Si and 2.19 Å from the B. A 4-fold site of Si is empty, 1.35 Å from the Si and 3.59 Å from the B. The two empty sites are 1.62 Å apart. Those two atoms are 4.90 Å apart.", "point_group": "C1", "atoms_Å": {"B#1": "0.000 0.000 0.000", "O#2": "-1.063 0.144 0.835", "O#3": "-0.139 -0.647 -1.200", "O#4": "1.218 0.509 0.369", "Si#5": "-2.339 3.136 -2.944", "Si#6": "0.823 -1.696 -1.984", "Si#7": "2.318 0.227 1.518", "Si#8": "-2.511 0.318 1.500"}, "largest_force_left_eV/Å": 0.01}, "electrons_in_r²SCAN": {"net_spin_μB": 0, "least_gap_within_one_spin_at_the_k_point_eV": 6.5, "energies_of_other_net_spins_above_it_unrelaxed_eV": {"2 μB": 6.75}}, "top_of_the_host's_phonon_bands_in_r²SCAN": "1226 cm⁻¹, from the force constants of a perfect cell of 144 sites. Those lack the long-range field of the longest longitudinal optical waves, which may lie higher, or in a gap. Without that field a gap among the optical bands can also close, and a mode in it then isn't listed.", "local_modes": [{"r²SCAN_wavenumber_cm⁻¹": 1380, "degeneracy": 1, "lies": "13% above the host's phonon bands", "motion": "It mainly stretches O#2–B#1.", "shares_of_its_kinetic_energy": {"B#1": 0.5, "O#2": 0.36, "O#3": 0.03}, "moves_for_a_longest_of_1": {"B#1": "0.73 -0.18 -0.66", "O#2": "-0.58 0.08 0.39", "O#3": "-0.02 0.10 0.16", "O#4": "-0.10 -0.03 -0.02", "Si#8": "0.05 -0.01 -0.02"}, "changes_of_bonds_with_those_moves": {"B#1–O#2": 1.7, "B#1–O#3": -0.78, "B#1–O#4": -0.51}, "direction_of_B#1's_move": "49° from the c axis", "isotopes_in_r²SCAN": [{"change": "¹⁰B in place of ¹¹B at B#1", "wavenumber_cm⁻¹": 1415, "shift_cm⁻¹": 35.0}, {"change": "¹⁸O in place of ¹⁶O at O#2", "wavenumber_cm⁻¹": 1355, "shift_cm⁻¹": -25.0}], "by_method_cm⁻¹": {"r²SCAN": 1380, "HSE06": 1408, "PBEsol": 1369, "RPBE": 1344}, "methods'_range_as_%_of_their_mean": 4.7}, {"r²SCAN_wavenumber_cm⁻¹": 1331, "degeneracy": 1, "lies": "9% above the host's phonon bands", "shares_of_its_kinetic_energy": {"B#1": 0.54, "O#4": 0.18, "O#3": 0.12}, "moves_for_a_longest_of_1": {"B#1": "-0.64 -0.46 -0.62", "O#2": "0.06 0.00 -0.01", "O#3": "0.01 0.21 0.33", "O#4": "0.42 0.12 0.21"}, "changes_of_bonds_with_those_moves": {"B#1–O#2": -0.12, "B#1–O#3": -1.21, "B#1–O#4": 1.38}, "direction_of_B#1's_move": "52° from the c axis", "isotopes_in_r²SCAN": [{"change": "¹⁰B in place of ¹¹B at B#1", "wavenumber_cm⁻¹": 1368, "shift_cm⁻¹": 36.6}], "by_method_cm⁻¹": {"r²SCAN": 1331, "HSE06": 1360, "PBEsol": 1317, "RPBE": 1289}, "methods'_range_as_%_of_their_mean": 5.3}, {"r²SCAN_wavenumber_cm⁻¹": 931, "degeneracy": 1, "lies": "in the gap between the host's phonon bands, from 861 to 1062 cm⁻¹", "shares_of_its_kinetic_energy": {"O#4": 0.27, "Si#7": 0.26, "B#1": 0.16, "Si#8": 0.1, "O#2": 0.07, "O#3": 0.06, "Si#6": 0.02}, "moves_for_a_longest_of_1": {"B#1": "-0.92 -0.25 0.00", "O#2": "-0.39 0.13 0.28", "O#3": "0.45 -0.13 -0.11", "O#4": "-0.57 0.22 -0.79", "Si#6": "-0.16 0.12 0.07", "Si#7": "0.52 -0.13 0.51", "Si#8": "0.40 -0.07 -0.19"}, "changes_of_bonds_with_those_moves": {"B#1–O#2": -0.2, "B#1–O#4": 0.26}, "isotopes_in_r²SCAN": [{"change": "¹⁰B in place of ¹¹B at B#1", "wavenumber_cm⁻¹": 938, "shift_cm⁻¹": 6.9}], "by_method_cm⁻¹": {"r²SCAN": 931, "HSE06": 939, "PBEsol": 910, "RPBE": 898}, "methods'_range_as_%_of_their_mean": 4.4}, {"r²SCAN_wavenumber_cm⁻¹": 912, "degeneracy": 1, "lies": "in the gap between the host's phonon bands, from 861 to 1062 cm⁻¹, but so near them that the longest longitudinal optical waves, which the cell lacks, may reach it", "shares_of_its_kinetic_energy": {"Si#6": 0.29, "O#3": 0.26, "B#1": 0.14, "Si#8": 0.12, "O#2": 0.1}, "moves_for_a_longest_of_1": {"B#1": "0.27 -0.24 -0.82", "O#2": "0.60 0.00 -0.09", "O#3": "0.60 -0.68 -0.42", "O#4": "-0.18 0.02 0.10", "Si#6": "-0.44 0.50 0.42", "Si#7": "0.06 0.01 0.04", "Si#8": "-0.45 0.05 0.23"}, "changes_of_bonds_with_those_moves": {"B#1–O#2": 0.22, "B#1–O#3": -0.17}, "isotopes_in_r²SCAN": [{"change": "¹⁰B in place of ¹¹B at B#1", "wavenumber_cm⁻¹": 918, "shift_cm⁻¹": 5.8}]}], "light_atoms_in_r²SCAN": [{"atom": "B#1", "neighbours_Å": {"O#2": 1.359, "O#3": 1.37, "O#4": 1.371}, "principal_axes": [{"axis": "0.61 -0.26 -0.75", "force_constant_eV/Å²": 52.5, "own_wavenumber_cm⁻¹": 1139, "quartiles_cm⁻¹": [910, 1330, 1380]}, {"axis": "0.77 0.41 0.48", "force_constant_eV/Å²": 49.7, "own_wavenumber_cm⁻¹": 1108, "quartiles_cm⁻¹": [930, 1330, 1330]}, {"axis": "0.18 -0.87 0.45", "force_constant_eV/Å²": 15.5, "own_wavenumber_cm⁻¹": 618, "quartiles_cm⁻¹": [590, 680, 680]}]}], "bonds_by_method_Å": {"mean from B#1 to O#2, O#3 and O#4": {"r²SCAN": 1.367, "HSE06": 1.362, "PBEsol": 1.371, "RPBE": 1.379}}, "host_crystal": {"primitive_cell_Å": ["4.9192 0.0000 0.0000", "-2.4596 4.2602 0.0000", "0.0000 0.0000 5.4160"], "supercell_matrices": {"72 sites": [[-1, -2, -1], [1, 2, -1], [2, 0, -1]]}}, "run_times": ["r²SCAN relaxation, force constants and local modes, in VASP, in the small cell (71 atoms): 3,581 s on 16 vCPUs (AMD EPYC).", "HSE06 relaxation and displacements, in VASP, in the small cell (71 atoms): 3,692 s on 16 vCPUs (AMD EPYC).", "PBEsol relaxation and displacements, in VASP, in the small cell (71 atoms): 702 s on 16 vCPUs (AMD EPYC).", "RPBE relaxation and displacements, in VASP, in the small cell (71 atoms): 736 s on 16 vCPUs (AMD EPYC).", "r²SCAN single point at another spin, in VASP, in the small cell (71 atoms): 168 s on 16 vCPUs (AMD EPYC)."]}